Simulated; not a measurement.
{"formula": "Sn2O(CO3)", "space_group": "P2_12_12_1", "property": "core-level binding energy in X-ray photoemission", "of": {"line": "O 1s"}, "method": {"name": "HSE06 without the valence electrons' spin–orbit coupling, with a core electron taken out of one atom in a supercell of 56 atoms, and the valence electrons relaxed (ΔSCF)", "program": "dft", "known_error": "In our tests without moments, this calculation in HSE06 missed 25 measured lines of B to Ti by 0.45 eV on average, mostly on the low side."}, "notes": ["The hole leaves the supercell charged. The DFT code adds 0.54 eV for its periodic images, with the electrons' permittivity of 3.5 to 4.2 that it gives in r²SCAN.", "Counted from the valence band's top, an energy tells as much of that top as of the atom's charge, and a spectrum that is counted from the Fermi level would lie higher.", "The sites of O are numbered as the structure lists them, and a value without a site is the mean over its atoms.", "The energies are the calculation's own, with no measured line to set their scale. In the supercell, the DFT code's search for a lower state of the electrons was off. Satellites, vibrations and surfaces are left out.", "The remaining notes are on the crystal's structure and ground state.", "The gap in r²SCAN is typically 20 to 30% too narrow, by our tests."], "values": {"binding_energy_from_the_valence_band_top_eV": 529.09, "binding_energy_from_the_valence_band_top_by_site_eV": {"O1": 529.46, "O2": 529.54, "O3": 527.8, "O4": 529.56}, "counted_from": "the valence band's top"}, "structure": {"cell": {"a": 5.262, "b": 9.082, "c": 9.61}, "sites": [["Sn", "4a", 0.1719, 0.0988, 0.5003], ["Sn", "4a", 0.1907, 0.6794, 0.7091], ["C", "4a", 0.2611, 0.3567, 0.7382], ["O", "4a", 0.0193, 0.5885, 0.2129], ["O", "4a", 0.0666, 0.4412, 0.752], ["O", "4a", 0.1811, 0.697, 0.9279], ["O", "4a", 0.2327, 0.2162, 0.7499]], "relaxed_in": "r²SCAN", "starting_structure": "a guess, made by putting other elements into another crystal's structure, and relaxing or resizing it with learned potentials"}, "ground_state": {"method": "r²SCAN", "program": "dft", "energy_above_hull_meV_per_atom": 220, "magnetic_order": "none"}, "notes_on_the_results": {"notes": ["The same calculation in plain r²SCAN gives a mean of 530.18 eV. Part of that difference is the core's own, and alike in all of the element's crystals."]}, "run_times": {"this_property": ["HSE06 single point (28 atoms, 8 k-points): 46 s on 16 vCPUs (AMD EPYC).", "r²SCAN DFPT permittivity and Born charges with their ground state (28 atoms, 24 k-points, further k-points of its own for the field's response): 25 s on 16 vCPUs (AMD EPYC).", "pydefect, image-charge correction: 2 s on 4 vCPUs (AMD EPYC).", "HSE06 ΔSCF core-level binding energy from a ground state and a spin-polarised core-hole run, 4 runs (56 atoms, 4 k-points): 21 to 24 min each on 16 vCPUs (AMD EPYC), summing to 93 min.", "r²SCAN single point (28 atoms, 8 k-points): 15 s on 4 vCPUs (AMD EPYC).", "r²SCAN ΔSCF core-level binding energy from a ground state and a spin-polarised core-hole run, 4 runs (56 atoms, 4 k-points): 48 to 57 s each on 16 vCPUs (AMD EPYC), summing to 3.6 min.", "Together these used 26 vCPU-hours."]}}